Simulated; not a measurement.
{"title": "Diffusion of F through Ta₂C, as an interstitial", "series": ["F in conducting carbides, between the sites", "Light impurities in Ta₂C, between the sites"], "method": "Plane-wave PAW DFT in VASP 6.6.1, in a neutral periodic cell of the ideal crystal, of fixed size, with no spin–orbit coupling. The supercells have no spin, though PBEsol tested the guest's main structures for a moment. The learned potentials PET-OMat-S 1.0 and PET-MAD-S 1.6 proposed structures and shaped the optimiser's steps, and give none of the values. r²SCAN relaxed them with quicker settings: a coarse 2×2×2 k-mesh, a smearing of 0.2 eV, a cutoff of 400 eV, and softer PAW datasets, some with fewer semicore shells. Those also gave the guest's force constants, by central differences with the host held still. Its final energies are single points at 500 eV, with the recommended or harder datasets, on a 5×5×5 mesh in the coarse mesh's density (Harris's energy), extrapolated from a smearing of 0.1 eV to none. For those each structure was given any symmetry that it had within 0.1 Å, and stretched to those datasets' lattice, which was relaxed at 800 eV. r²SCAN+rVV10, PBEsol and RPBE gave single points at those structures on the coarse mesh, stretched to each one's own lattice (for r²SCAN+rVV10 only to first order, by the pressure), and take r²SCAN's correction for the mesh and its force constants. Each relaxed its own gases and elements.", "search": "Between them the potentials found 29 forms and tried 157 paths. r²SCAN's runs on those that could matter numbered 55 for single points, 1 for relaxations and 3 for searches for saddles. Each new saddle that converged was followed down to its ends. Twenty random cases were searched again, harder and from another seed but with the same potentials. They gave no path that was over 0.02 eV (1%) lower. The guest may push out a host atom that stays near, but the crystal has no other defect. In a real film, grain boundaries are often much faster than the lattice.", "definitions": "A migration barrier is the highest saddle of the lowest path found on which the guest can travel without end in those directions, over its lowest form. Directions are on the conventional cell's three axes. The diffusivity is a lone interstitial's, from harmonic transition-state theory for each hop found, summed over the crystal's network of them. It counts only the guest's own vibrations, and leaves out the host's, tunnelling, recrossing, expansion, melting and changes of phase. The theory fails where a barrier is under a few kT, and an error of 0.1 eV is 0.75 decades at 400 °C. The activation energy and D₀ are those of the tangent to ln D against 1/kT. The permeability is the interstitials' steady flux times a film's thickness, with 1 bar of each named gas on one side and no guest on the other. It assumes a dilute solution, surfaces in equilibrium with the gases, and that no compound of the guest forms, so under a reactive gas it's only a coefficient, to be scaled down to the guest's real activity. A relaxation volume is the defect's swelling of the crystal at a fixed shape: the rise in the cell's pressure times its volume, over the bulk modulus for an even scaling of the perfect crystal. A free crystal's can differ much where the crystal is anisotropic or its atoms shift under pressure, and a small one even in sign. The strain energy is roughly what the even swelling would release, and hasn't been taken off.", "known_errors": "We found no sound measurement for this sort of guest and host, so these values are unchecked. In tests, a still finer mesh moved barriers by up to 0.04 eV (3%) in eight cases, harder datasets at 600 eV by up to 0.01 eV (1%) in six, and a self-consistent density by as much in five. The fine mesh's own correction can be 0.2 eV (about 10%), so the path that the coarse one chose may not be quite the lowest. The cell's size wasn't tested. Relaxation volumes come from the coarse mesh, and were up to 12% off for five interstitials, and probably about 20% for copper's vacancy, though one doubtful test gave 50%. A hop that seemed to lie well under the highest had only one single point, which can miss its top.", "host": {"name": "Ta₂C", "structure": "anti-CdI₂ type", "space_group": "P-3m1 (164)", "r²SCAN lattice constants, Å": [3.113, 3.113, 4.946], "r²SCAN bulk modulus, under a uniform stretch with no relaxation, GPa": 289, "supercell": "108 sites, about 12 Å or more from their images", "formation energy, eV per atom": {"r²SCAN": -0.72, "r²SCAN+rVV10": -0.72, "PBEsol": -0.66, "RPBE": -0.65}, "r²SCAN mean Bader charges, e": {"Ta": 0.97, "C": -1.94}}, "traps": "In r²SCAN, the C vacancy binds this guest by 1.02 eV. In r²SCAN, the Ta vacancy binds this guest by 2.85 eV. Such traps lower the effective diffusivity, but not the steady permeation by interstitials.", "values": {"migration barrier within the (0 0 1) plane, eV": {"static": {"r²SCAN": 1.8, "r²SCAN+rVV10": 1.81, "PBEsol": 1.69, "RPBE": 1.6}, "with zero-point energies": {"r²SCAN": 1.77, "r²SCAN+rVV10": 1.78, "PBEsol": 1.66, "RPBE": 1.57}}, "migration barrier in all three dimensions, eV": {"static": {"r²SCAN": 5.26, "r²SCAN+rVV10": 5.32, "PBEsol": 5.2, "RPBE": 4.96}, "with zero-point energies": {"r²SCAN": 5.25, "r²SCAN+rVV10": 5.31, "PBEsol": 5.19, "RPBE": 4.95}}, "agreement": "r²SCAN, r²SCAN+rVV10, PBEsol and RPBE put the lowest static barrier from 1.60 to 1.81 eV, a spread of 12% of r²SCAN's value.", "diffusivity in the fastest direction": {"direction, in r²SCAN at 400 °C": "within the (0 0 1) plane", "log₁₀ D, with D in m²/s": {"100 °C": {"r²SCAN": -30.3, "r²SCAN+rVV10": -30.6, "PBEsol": -28.9, "RPBE": -27.7}, "400 °C": {"r²SCAN": -19.6, "r²SCAN+rVV10": -19.7, "PBEsol": -18.7, "RPBE": -18.1}, "800 °C": {"r²SCAN": -14.6, "r²SCAN+rVV10": -14.7, "PBEsol": -14.1, "RPBE": -13.7}}, "activation energy at 400 °C, eV": {"r²SCAN": 1.79, "r²SCAN+rVV10": 1.81, "PBEsol": 1.68, "RPBE": 1.6}, "log₁₀ D₀ at 400 °C, with D₀ in m²/s": {"r²SCAN": -6.2, "r²SCAN+rVV10": -6.2, "PBEsol": -6.2, "RPBE": -6.2}}, "diffusivity in the slowest direction": {"direction, in r²SCAN at 400 °C": "along [0 0 1]", "log₁₀ D, with D in m²/s": {"100 °C": {"r²SCAN": -76.2, "r²SCAN+rVV10": -76.9, "PBEsol": -75.4, "RPBE": -72.2}, "400 °C": {"r²SCAN": -44.5, "r²SCAN+rVV10": -44.9, "PBEsol": -44.1, "RPBE": -42.3}, "800 °C": {"r²SCAN": -29.8, "r²SCAN+rVV10": -30.1, "PBEsol": -29.6, "RPBE": -28.5}}, "activation energy at 400 °C, eV": {"r²SCAN": 5.26, "r²SCAN+rVV10": 5.32, "PBEsol": 5.2, "RPBE": 4.96}, "log₁₀ D₀ at 400 °C, with D₀ in m²/s": {"r²SCAN": -5.1, "r²SCAN+rVV10": -5.1, "PBEsol": -5.1, "RPBE": -5.1}}, "log₁₀ of the permeability in the fastest direction, in atoms m⁻¹ s⁻¹": {"under F₂": {"100 °C": {"r²SCAN": 6.2, "r²SCAN+rVV10": 7.0, "PBEsol": 5.8, "RPBE": -0.4}, "400 °C": {"r²SCAN": 11.3, "r²SCAN+rVV10": 11.7, "PBEsol": 11.1, "RPBE": 7.6}, "800 °C": {"r²SCAN": 13.7, "r²SCAN+rVV10": 14.0, "PBEsol": 13.6, "RPBE": 11.4}}, "under HF and H₂": {"100 °C": {"r²SCAN": -31.2, "r²SCAN+rVV10": -30.4, "PBEsol": -31.3, "RPBE": -36.1}, "400 °C": {"r²SCAN": -9.6, "r²SCAN+rVV10": -9.1, "PBEsol": -9.6, "RPBE": -12.3}, "800 °C": {"r²SCAN": 0.5, "r²SCAN+rVV10": 0.8, "PBEsol": 0.5, "RPBE": -1.2}}}}, "the lowest form, in r²SCAN": {"form": "The guest lies 1.79 Å from the nearest site, which is one of Ta.", "guest's nearest atoms' distances, Å": {"Ta": [1.99, 2.08, 2.08, 2.08]}, "guest's Bader charge, e": -0.85, "guest's Bader volume, Å³": 7.6, "quanta of the guest's vibrations, meV": [62, 62, 77], "relaxation volume, Å³": 8.3, "strain energy of the fixed cell, eV": 0.04, "atoms around the guest (x y z from it, Å)": "Ta 0.00 0.00 1.99; Ta 1.70 0.98 -0.70; Ta 0.00 -1.96 -0.70; Ta -1.70 0.98 -0.70; C -1.55 -0.90 -1.91; C 0.00 1.79 -1.91; C 1.55 -0.90 -1.91; Ta 0.00 0.00 -3.16"}, "the highest saddle for travel within the (0 0 1) plane, in r²SCAN": {"on a hop in which": "the guest moves 1.88 Å", "form": "The guest lies 1.78 Å from the nearest site, which is one of Ta.", "guest's nearest atoms' distances, Å": {"Ta": [1.98, 2.04, 2.04], "C": [2.44]}, "guest's Bader charge, e": -0.86, "guest's Bader volume, Å³": 7.9, "quanta of the guest's vibrations across the path, meV": [63, 75], "relaxation volume, Å³": 9.5, "strain energy of the fixed cell, eV": 0.05, "atoms around the guest (x y z from it, Å)": "Ta 0.99 0.57 1.62; Ta 0.99 -1.42 -1.08; Ta -0.74 1.57 -1.08; C -0.67 -0.39 -2.31; Ta -0.66 -2.22 1.49; Ta -2.25 0.54 1.49; Ta -2.23 -1.29 -1.05; C -0.67 -0.38 2.69; Ta 2.53 1.46 -1.03; C 0.91 2.32 -2.26; C 2.47 -0.37 -2.26"}, "the highest saddle for travel in all three dimensions, in r²SCAN": {"on a hop in which": "an atom of C moves 2.22 Å", "form": "The guest lies 1.77 Å from the nearest site, which is one of Ta. Site with no atom of its own within 0.7 Å: C (2.7 Å from the guest). An atom of C (2.5 Å from the guest) lies off the sites, or shares one.", "guest's nearest atoms' distances, Å": {"Ta": [1.98, 2.06, 2.08, 2.11], "C": [2.46]}, "guest's Bader charge, e": -0.85, "guest's Bader volume, Å³": 7.6, "quanta of the guest's vibrations, meV": [58, 67, 75], "relaxation volume, Å³": 13.1, "strain energy of the fixed cell, eV": 0.1, "atoms around the guest (x y z from it, Å)": "Ta 0.05 0.00 1.98; Ta -1.68 0.95 -0.73; Ta 1.79 0.74 -0.75; Ta -0.33 -1.97 -0.69; C 1.60 -1.68 -0.83; C 0.06 1.73 -1.93; C -1.59 -0.87 -2.00; Ta 0.00 -0.02 -3.22"}, "path": {"about": "These hops can be repeated without end, with any steps between forms that differ by under 0.35 Å, which are taken to have no barrier and aren't listed. Energies here are r²SCAN's with the quicker settings, which can be 0.1 eV or more off, over form A, which is the lowest. A form with no energy wasn't fully relaxed in DFT, and its shape may be a learned potential's.", "forms": {"A": {"energy, eV": 0.0, "form": "The guest lies 1.79 Å from the nearest site, which is one of Ta.", "guest's nearest atoms' distances, Å": {"Ta": [1.99, 2.08, 2.08, 2.08]}}, "B": {"energy, eV": null, "form": "The guest lies 2.16 Å from the nearest site, which is one of Ta.", "guest's nearest atoms' distances, Å": {"Ta": [2.26, 2.27, 2.27, 2.27, 2.28, 2.28], "C": [2.5, 2.51]}}}, "hops": [{"from": "A", "to": "B", "in which": "the guest moves 1.88 Å", "top, eV": 1.82}, {"from": "B", "to": "A", "in which": "the guest moves 1.88 Å", "top, eV": 1.82}]}, "notes_on_the_results": {"doubts": ["At a limiting saddle it's mostly the host's atoms that move, so its prefactor assumes a quantum of 20 meV for them."]}, "run_times": ["a perfect crystal, relaxed in r²SCAN in VASP, 4 runs (1 to 3 atoms): 60 to 359 s each on 32 vCPUs (AMD EPYC, Intel Xeon).", "a perfect crystal, relaxed in PBEsol in VASP, 3 runs (1 to 3 atoms): 49 to 291 s each on 32 vCPUs (AMD EPYC, Intel Xeon).", "a perfect crystal, relaxed in RPBE in VASP, 3 runs (1 to 3 atoms): 35 to 324 s each on 32 vCPUs (AMD EPYC, Intel Xeon).", "a perfect crystal, relaxed in r²SCAN+rVV10 in VASP, 3 runs (1 to 3 atoms): 68 to 536 s each on 32 vCPUs (AMD EPYC).", "a reference gas, relaxed in r²SCAN in VASP, with its vibrations, 3 runs (2 atoms): 197 to 355 s each on 16 vCPUs (AMD EPYC, Intel Xeon).", "a reference gas, relaxed in PBEsol in VASP, with its vibrations, 3 runs (2 atoms): 142 to 195 s each on 16 vCPUs (AMD EPYC, Intel Xeon).", "a reference gas, relaxed in RPBE in VASP, with its vibrations, 3 runs (2 atoms): 90 to 153 s each on 16 vCPUs (AMD EPYC).", "a reference gas, relaxed in r²SCAN+rVV10 in VASP, with its vibrations, 3 runs (2 atoms): 550 to 829 s each on 16 vCPUs (AMD EPYC).", "single points in r²SCAN and r²SCAN+rVV10 in VASP, with Bader charges by critic2, and r²SCAN's levels on the fine mesh, 5 runs (108 to 109 atoms): 3,623 to 6,776 s each on 32 vCPUs (AMD EPYC, Intel Xeon).", "a PBEsol single point in VASP, on the coarse mesh, 5 runs (108 to 109 atoms): 506 to 917 s each on 16 vCPUs (AMD EPYC, Intel Xeon).", "a RPBE single point in VASP, on the coarse mesh, 5 runs (108 to 109 atoms): 681 to 1,243 s each on 16 vCPUs (AMD EPYC, Intel Xeon).", "a search for forms and paths with the learned potential PET-OMat-S 1.0, which only proposes structures (109 atoms): 756 s on 8 vCPUs (Intel Xeon).", "a search for forms and paths with the learned potential PET-MAD-S 1.6, which only proposes structures (109 atoms): 1,123 s on 8 vCPUs (Intel Xeon).", "the choice of the next runs, with any further paths from the learned potential PET-OMat-S 1.0, 8 runs: 2 to 630 s each on 4 vCPUs (AMD EPYC, Intel Xeon).", "a r²SCAN single point in VASP, to screen a proposed structure, 55 runs (109 atoms): 398 to 1,025 s each on 16 vCPUs (AMD EPYC, Intel Xeon).", "a r²SCAN relaxation in VASP, with the guest's force constants (109 atoms): 1,363 s on 32 vCPUs (AMD EPYC).", "a r²SCAN search for a saddle in VASP, with the guest's force constants and a descent to its ends, 3 runs (109 atoms): 4,016 to 9,244 s each on 32 vCPUs (AMD EPYC, Intel Xeon).", "PBEsol single points in VASP, with and without spin, 2 runs (109 atoms): 1,298 to 2,015 s each on 16 vCPUs (AMD EPYC, Intel Xeon)."]}